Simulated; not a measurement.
{"property": "ideal strength in uniaxial strain", "host": "BAs", "host_structure": "zinc-blende", "load": "uniaxial strain normal to (1 1 0)", "series": ["Ideal strengths of zinc-blende BAs", "The ideal strength of zinc-blende crystals in uniaxial strain normal to (1 1 0)"], "definition": "The crystal is stretched along z, the normal to (1 1 0), with that plane's lattice held, as in a film on a rigid substrate. Its atoms relax, and its planes may slide. The x axis is along [0 0 1]. The ideal strength is the first peak of the true stress against the engineering strain, along a path that keeps the cell's periodicity and the symmetry that the load leaves. It is an upper bound for a crystal with no defects, and real ones usually fail far below it.", "method": "r²SCAN, PBEsol and RPBE each relaxed the crystal and followed its own path, in VASP 6.6.1 (a patched build), in a cell of 2 atoms with 10,648 k-points and Gaussian smearing of 0.1 eV. All values are from plane waves to 600 eV and the PAW datasets B_GW and As_d. Stresses were corrected for the basis's Pulay stress. An optimiser of ours relaxed whatever the load's symmetry leaves free, until what was left should change the stress by about 1% or 0.02 GPa, though a point, even the peak, can be some 6% high where the crystal is about to give way. The highest point was then nudged, within that symmetry, and relaxed again more tightly. A fall of under 2% or 0.03 GPa isn't counted as a peak. The peak is the highest calculated point, so its strain can be off by half a step, and its stress can be about 2% low. HSE06 is a single point at r²SCAN's peak, on 216 k-points. Its stress is the slope of its energy along that path, with r²SCAN's change to the finer mesh added, so it only estimates its own peak. The runs had no spin, and at the highest stress a start from parallel moments found no lower state. r²SCAN's path was tested near its highest stress, and further back if it was unstable there. The test took the phonons by finite displacements (Phonopy), at the 16 wavevectors of a supercell of 32 atoms with 108 k-points, and long waves in every direction from the elastic constants under that stress. It misses instabilities at other wavevectors, and any that has healed by that strain. Wavevectors are in the conventional cell's reciprocal vectors. Gaps are those on the k-mesh. There is no spin–orbit coupling, zero-point motion or temperature.", "known_errors": "Values of this sort haven't been checked against measurements. In a sample of cases, a finer k-mesh with less smearing moved most peaks by under 1%, but several metals' by up to 7%. Where a curve pauses, the mesh can also decide whether that pause counts as the first peak, and so change the value severalfold. Single points in a second code, our DFT code, on the same structures gave most peak stresses within 2%, and all over 1 GPa within 6%. Where PBEsol's peak was estimated in the same way as HSE06's, as a test, it missed that functional's own by 1% at the median, but by over 10% in a few cases.", "peak_stress_GPa": {"r2SCAN": 33.7, "PBEsol": 34.0, "RPBE": 29.7, "HSE06": 36.7}, "agreement": "The methods span 7 GPa, or 21% of their mean size.", "strain_at_the_peak_percent": {"r2SCAN": 24.0, "PBEsol": 24.0, "RPBE": 24.0}, "how_the_path_ends": {"r2SCAN, PBEsol and RPBE": "The stress passes through a smooth peak."}, "earlier_instability": "In r²SCAN no tested phonon or long wave is clearly unstable at a strain of 21.0%, where the stress is 99% of its highest.", "peak_stress_over_modulus_under_this_load_r2SCAN": 0.101, "unstrained_crystal": {"space_group": "F-43m (216)", "conventional_cell_to_which_the_indices_refer": {"r2SCAN": {"a_ang": 4.786}, "PBEsol": {"a_ang": 4.767}, "RPBE": {"a_ang": 4.839}}, "modulus_under_this_load_from_the_elastic_constants_r2SCAN_GPa": 333, "the_same_from_a_parabola_through_the_path's_first_three_points_r2SCAN_GPa": 334, "structure_r2SCAN": {"cell_ang": [[2.393, -1.692, 1.692], [2.393, 1.692, 1.692], [0.0, 0.0, 3.384]], "atoms_ang": ["B 0.000 0.000 0.000", "As 1.196 0.000 1.692"]}}, "path_r2SCAN": {"columns": ["strain_percent", "stress_GPa", "energy_meV_per_atom", "volume_change_percent", "the_B–As_bond_that_stretches_most_ang", "gap_eV"], "rows": ["0.0 | 0.0 | 0.0 | 0.0 | 2.072 | 1.37", "1.2 | 3.85 | 2.0 | 1.2 | 2.086 | 1.27", "3.0 | 9.03 | 12.1 | 3.0 | 2.108 | 1.11", "6.0 | 16.4 | 45.1 | 6.0 | 2.146 | 0.78", "9.0 | 22.1 | 94.8 | 9.0 | 2.187 | 0.48", "12.0 | 26.5 | 157.5 | 12.0 | 2.227 | 0.25", "15.0 | 29.7 | 230.0 | 15.0 | 2.27 | 0.1", "18.0 | 31.9 | 309.3 | 18.0 | 2.315 | 0.0", "21.0 | 33.2 | 393.0 | 21.0 | 2.362 | 0.0", "24.0 | 33.7 | 479.0 | 24.0 | 2.41 | 0.0", "27.0 | 33.4 | 565.3 | 27.0 | 2.459 | 0.0", "30.0 | 32.5 | 650.0 | 30.0 | 2.509 | 0.0"]}, "tests_of_stability_r2SCAN": {"columns": ["strain_percent", "lowest_phonon", "stiffness_of_the_softest_long_wave_GPa"], "rows": ["21.0 | 3.68 THz at q = (0.5, 0.5, 0) | 19.3"]}, "path_PBEsol_strain_percent_and_stress_GPa": "0.0 0.01; 1.2 3.76; 3.0 8.84; 6.0 16.1; 9.0 21.9; 12.0 26.3; 15.0 29.6; 18.0 31.9; 21.0 33.4; 24.0 34.0; 27.0 33.9; 30.0 33.0", "path_RPBE_strain_percent_and_stress_GPa": "0.0 -0.01; 1.2 3.45; 3.0 8.09; 6.0 14.7; 9.0 19.8; 12.0 23.7; 15.0 26.5; 18.0 28.4; 21.0 29.5; 24.0 29.7; 27.0 29.3; 30.0 28.3", "at_the_highest_stress_r2SCAN": {"space_group": "Imm2 (44)", "stresses_xx_yy_zz_yz_xz_xy_GPa_tension_positive": [7.83, 2.19, 33.7, 0.0, 0.0, 0.0], "bonds_in_the_cell_with_their_lengths_unstrained_and_here_ang": ["2 B–As: 2.07 to 2.41", "2 B–As: 2.07 to 2.08"], "structure": {"cell_ang": [[2.393, -1.692, 2.098], [2.393, 1.692, 2.098], [0.0, 0.0, 4.196]], "atoms_ang": ["B 0.005 0.000 0.000", "As 1.191 0.000 2.098"]}}, "gaps_there_on_HSE06's_mesh_eV": {"HSE06": 0.27, "r2SCAN": 0.0}, "run_times": ["r²SCAN relaxation of the crystal, in VASP (2 atoms): 215 s on 16 vCPUs (AMD EPYC).", "r²SCAN relaxations along the path, in VASP, 2 runs (2 atoms): 340 to 1,225 s each on 16 vCPUs (Intel Xeon).", "r²SCAN single point at the peak, and a trial of moments, in VASP (2 atoms): 544 s on 16 vCPUs (AMD EPYC).", "HSE06 single point at the peak, in VASP (2 atoms): 298 s on 32 vCPUs (AMD EPYC).", "r²SCAN single point at the peak, in VASP (2 atoms): 18 s on 16 vCPUs (AMD EPYC).", "r²SCAN phonons and stiffness of the unstrained crystal, in VASP (32 atoms): 1,911 s on 32 vCPUs (AMD EPYC).", "r²SCAN phonons and stiffness of the strained crystal, in VASP (32 atoms): 3,437 s on 32 vCPUs (Intel Xeon).", "PBEsol relaxation of the crystal, in VASP (2 atoms): 19 s on 16 vCPUs (Intel Xeon).", "PBEsol relaxations along the path, in VASP (2 atoms): 512 s on 16 vCPUs (AMD EPYC).", "RPBE relaxation of the crystal, in VASP (2 atoms): 25 s on 16 vCPUs (AMD EPYC).", "RPBE relaxations along the path, in VASP (2 atoms): 475 s on 16 vCPUs (AMD EPYC)."]}